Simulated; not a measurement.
{"capacitor": "A film of wurtzite AlN (0001), 8 cation planes thick, at the polar bulk's lattice, between Ru(0001) electrodes", "model": "It's a periodic stack at 0 K, which starts as one domain with abrupt, coherent interfaces, though the search may move their outermost anions. One slab of the electrode joins the film's top to the next image's bottom, which shorts the capacitor. The cell's area is 25.0 Å², each plane has 3 of the film's cations, and the electrodes are strained onto it. Unless a change is named, the film starts stoichiometric, in whole bilayers. Polarisation is counted from the flat, layered form's, so it points to the metal-polar face.", "method": "Plane-wave PAW DFT in VASP 6.6.1 at 520 eV, with 6 irreducible k-points, Gaussian smearing of 0.15 eV and no spin. For each face the learned potential PET-MAD proposed structures, from a basin-hopping search of the registry and the outermost atoms' places, at one orientation of the electrode. Where it found several low ones, they were ranked by three DFT steps each, in a film of 6 cation planes whose middle was held as in the bulk. The whole stack's atoms and its third cell vector were then relaxed in r²SCAN+rVV10, with PET-MAD proposing the steps. Every other method is a single point on that structure. A barrier is the distance from the Fermi level to the film's band edge, extrapolated to its outermost cations along the straight line of the electrostatic potential at its middle's atoms, whose slope is the field. In a polar (001) fluorite that line is fitted with a tail from each face, which falls to 31% a plane, so its field is the one that the middle would have without the faces' distortions. r²SCAN+rVV10's edges are those of a crystal that repeats the film's middle, on a Γ-centred mesh and without spin–orbit coupling. Each other method's edges are those, moved by its difference from r²SCAN+rVV10 in the bulk. r²SCAN+rVV10, PBEsol, LDA and RPBE, whose gaps are too small, are each self-consistent in the whole stack, as is TASK, whose gap is wider. The values with HSE06's edges keep r²SCAN+rVV10's potential and Fermi level in the stack. Here HSE06 is also self-consistent in the whole stack, electrode included, on a coarser mesh of 2 irreducible k-points. Its difference from r²SCAN+rVV10 on that mesh is added to r²SCAN+rVV10's values on the usual one. A hybrid isn't reliable in metals, so neither HSE06 value is a reference for the other. As a second code, Quantum ESPRESSO 7.5 repeats PBEsol on the same structure and k-points, with PseudoDojo's norm-conserving pseudopotentials at 84 Ry.", "known_errors": "These ideal interfaces miss our marks against measured ones, which are rough, oxidised and full of defects. Our 52 barriers with HSE06's edges are a mean of 0.6 eV (28%) off, counting three that we couldn't calculate as wholly wrong, and their changes between electrodes 0.47 eV (94%), with 71% of signs right. In GaN the Fermi level always came out too near the valence band, by up to 1.2 eV. In our own tests, HSE06 in the whole stack differed from its edges alone by a mean of 0.15 eV, and by up to 0.7 (25%). An electrode twice as thick moved two stacks' barriers by up to 0.07 eV (3%), and Quantum ESPRESSO matched VASP's PBEsol barriers to a mean of 0.01 eV (under 1%). Faces of nearly the same energy can have very different barriers, and the search can miss a lower one. Between HfO₂, Hf₀.₅Zr₀.₅O₂ and ZrO₂ on one electrode, beyond the usual shift between those films, 30% of the barriers differed by over 0.25 eV (14% of their mean), and the worst by 2.5 eV, which can reverse the change on switching. So such a difference may come from the face that was found, and not from the film or electrode.", "numerical_checks": "The relaxation took 7 DFT points, and left a largest force of 0.024 eV/Å. A single point with spin ended with no moment over 0.05 µB. A finer k-mesh moves PBEsol's barriers by up to 0.036 eV (0.9% of its gap), and the voltage across the film from 0.184 to 0.132 V (by 28%).", "doubts": ["Some of these results are doubtful; see the notes after them."], "the_film's_bulk": {"lattice": "stress-free", "atoms_in_its_cell": 4, "that_cell's_r²SCAN+rVV10_edges_A": [3.101, 3.101, 4.968], "angles_deg": [90.0, 90.0, 120.0], "gaps_eV": {"r²SCAN+rVV10": 4.93, "PBEsol": 4.22, "LDA": 4.32, "RPBE": 4.34, "TASK": 6.01, "HSE06": 5.67}, "the_polar_phase's_r²SCAN+rVV10_polarisation_across_the_film_uC_per_cm2": 135.2, "its_PBEsol_optical_permittivity": 4.7}, "the_electrodes": {"crystal": "hcp Ru", "face": "Ru(0001)", "r²SCAN+rVV10_bulk_a_b_c_A": [2.699, 2.699, 4.255], "principal_strains_to_fit_the_film_percent": [-0.5, -0.5], "atomic_planes": 6, "atoms_in_its_first_plane": {"Ru": 4}}, "outcome_polarised_upwards": "It stays polar, with 100% of the bulk's polarisation across its middle.", "barriers_at_the_bottom_and_top_eV": {"HSE06's edges on r²SCAN+rVV10's line-up": {"for_electrons": [3.13, 3.28], "for_holes": [2.54, 2.39]}, "r²SCAN+rVV10": {"for_electrons": [3.04, 3.19], "for_holes": [1.89, 1.74]}, "PBEsol": {"for_electrons": [2.52, 2.7], "for_holes": [1.71, 1.52]}, "LDA": {"for_electrons": [2.62, 2.79], "for_holes": [1.7, 1.54]}, "RPBE": {"for_electrons": [2.61, 2.79], "for_holes": [1.73, 1.55]}, "TASK": {"for_electrons": [3.88, 4.01], "for_holes": [2.13, 2.0]}, "HSE06 in the whole stack": {"for_electrons": [3.42, 3.46], "for_holes": [2.26, 2.22]}, "PBEsol in Quantum ESPRESSO": {"for_electrons": [2.5, 2.7], "for_holes": [1.71, 1.51]}}, "upward_field_in_the_film_MV_per_cm": {"r²SCAN+rVV10": 0.9, "PBEsol": 1.1, "LDA": 1.0, "RPBE": 1.0, "TASK": 0.7, "HSE06 in the whole stack": 0.2, "PBEsol in Quantum ESPRESSO": 1.1}, "barriers_on_the_coarser_mesh_eV": {"r²SCAN+rVV10": {"for_electrons": [3.01, 3.1], "for_holes": [1.92, 1.83]}, "HSE06": {"for_electrons": [3.39, 3.37], "for_holes": [2.28, 2.31]}}, "notes_on_the_results": {"doubts": ["In this stack, a finer k-mesh moves PBEsol's barriers by up to 0.036 eV (0.9% of its gap), and the voltage across the film from 0.184 to 0.132 V (by 28%)."]}, "run_times": ["search for an interface's structure with the learned potential PET-MAD, 2 runs (48 atoms): 222 to 245 s each on 32 vCPUs (AMD EPYC).", "first relaxation of a capacitor with the learned potential PET-MAD, 3 runs (60 to 72 atoms): 18 to 20 s each on 8 vCPUs (AMD EPYC).", "PBEsol single points of a capacitor, and of a crystal that repeats its film's middle, in Quantum ESPRESSO (72 atoms): 928 s on 32 vCPUs (AMD EPYC)."]}